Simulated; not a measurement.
{"material": "Fm-3m Ca(111) on P6₃/mmc BN(0001)", "family": "metals on semiconductors and insulators", "design": {"substrate": "BN", "film": "Ca", "fit": 1}, "method": "One abrupt interface between two stoichiometric slabs in vacuum, at 0 K, with the film strained to the substrate. Indices are on the axes of each space group's standard setting. Each crystal was relaxed beforehand in r²SCAN+rVV10 in VASP. The learned potential PET-MAD ranked its faces and endings, and with D3 chose the arrangement, and but for magnetic metals and some other magnets set the film's thinning and inner displacements and each slab's far face, which DFT holds as they are. r²SCAN+rVV10 in our DFT code (PAW, 480 eV, dipole correction) relaxed up to 6 Å on each side of the interface, and the same atoms of each slab alone, for up to three pairs of endings. The values are those of the pair with the highest work of separation less the cost of its two cuts, which is the potential's less what the bare slabs gain in DFT. Band edges are those of the unstrained bulk crystals in HSE06, plus any spin–orbit shift from r²SCAN in VASP, lined up by the atoms' potentials in each slab's middle, and followed to the interface along any field there.", "check_against_measurements": {"summary": "The barriers were compared with published measurements on 249 pairs, whatever face was measured and with a pair's two barriers related by its measured gap, and were 0.45 eV off for electrons and 0.53 for holes (root mean square), with the largest misses on wide gaps. Their differences between two substrates under one metal beat predicting none, though for electrons only narrowly without the gaps of over 5 eV, but those between two metals on one substrate didn't: they were 0.44 eV off against 0.38, though 70% of those measured at 0.2 eV or more had the right sign. The works were compared with those of 62 pairs, mostly from liquid drops on ceramics or glass and then raised by 28% (the median by which the solid metals' calculated surface energies exceed their liquids' measured surface tensions), and were 0.76 J/m² too high on average, most of all on nitrides, SiC and diamond, and their differences were worse than predicting none (1.04 against 0.54 J/m²). The dipole is unchecked. Where two metals' barriers were calculated to differ by 0.65 eV or more, the measured difference was typically a third of that, so a ranking of metals is the calculation's, and may not hold in real contacts. The 25 electron barriers that were calculated at 0.6 eV or less, with 1.5 eV or more for holes, were 0.5 eV too low on average. About a fifth of the library was added after this comparison: most of its magnets, ordered alloys and semimetals, every crystal of over 24 atoms, and those with Pr, Nd or a noble gas. Eleven electron barriers with those metals, seven of them Cr's, were then 0.77 eV off, or 0.43 without Cr on BN, which was 2.2 eV too low. Three more were stopped unfinished.", "properties": {"electron barrier": {"bar": "missed, with an error in a change of substrate of 0.63 eV, against a bar of 0.40 and 1.31 for predicting no change", "least_change_taken_as_resolved": "0.65 eV"}, "hole barrier": {"bar": "missed, with an error in a change of substrate of 0.80 eV, against a bar of 0.40 and 1.71 for predicting no change", "least_change_taken_as_resolved": "0.8 eV"}}, "failed": {"a barrier's change between two metals on one substrate": "an error of 0.44 eV, against a bar of 0.40 and 0.38 for predicting no change", "work of separation": "an error in a change of 1.04 J/m², against a bar of 0.45 and 0.54 for predicting no change"}}, "known_limit": "Against measurements of liquid metals on crystals with a gap, this method's works of separation did worse than predicting no change. They are those of ideal, clean faces, and can be many times the measured ones, above all on diamond, SiC and nitrides.", "warnings": ["Nothing tests how far the two crystals would react in time, or whether this interface could be grown. Other faces, endings or oxygen contents can give very different values."], "substrate": {"formula": "BN", "space_group": "P6_3/mmc", "lattice_lengths_A": [2.502, 2.502, 6.471], "face": "(0001)", "cells_in_the_ending": 1, "outer_planes_before_relaxing": "BN, BN at 3.2 Å", "on_the_relaxed_bare_face": "each element's outermost atom lies at a depth of 0.0 Å for B and 0.0 Å for N", "hse06_gap_eV": 5.52, "r2scan_rvv10_gap_without_spin_orbit_coupling_eV": 4.72, "spin_orbit_coupling_included": false, "bare_ionisation_energy_eV": 6.59, "bare_electron_affinity_eV": 1.07}, "film": {"formula": "Ca", "space_group": "Fm-3m", "lattice_lengths_A": [5.555, 5.555, 5.555], "face": "(111)", "cells_in_the_ending": 1, "outer_planes_before_relaxing": "Ca, Ca at 3.2 Å", "note": "The lattice lengths are the unstrained crystal's, and the bare levels the strained film's.", "bare_work_function_eV": 3.23}, "fit": "3 cells of Ca(111) on 7 of BN(0001), with [11-2] along [5-4-10], in 38.0 Å² and 96 atoms; the film is strained by −2.7% and −2.7% in the plane and +0.6% along its normal", "values": {"electron_barrier_eV": 1.37, "hole_barrier_eV": 4.15, "work_of_separation_J_per_m2": 0.21, "shortest_distance_across_A": 3.89, "interface_dipole_eV": 0.79}, "standard_errors": {}, "definitions": {"electron_barrier_eV": "The substrate's conduction edge less the Fermi level.", "hole_barrier_eV": "The Fermi level less the substrate's valence edge.", "work_of_separation_J_per_m2": "The energy to part the interface into two relaxed slabs, with the film still strained.", "shortest_distance_across_A": "The shortest distance between an atom of the substrate and one of the film.", "interface_dipole_eV": "How far joining raises the film's levels against the substrate's, from where a common vacuum level puts them."}, "search": ["the learned potential PET-MAD, with D3's dispersion, relaxed 32 placings, and has a work of separation of 0.19 J/m² for this one", "BN ends, before relaxing and in one cell of its face, in BN, BN at 3.2 Å"], "other_endings": [], "bonding": "shortest distance across 3.89 Å (Ca–N, the film's atom first); contacts within 1.17 times their covalent radii and 0.7 Å of both atoms' shortest: none", "structure": {"cell_A": [[-1.251, 6.501, 0.0], [-5.005, -4.334, 0.0], [0.0, 0.0, 43.2]], "symbols": "B N B N B N B N B N B N B N B N B N B N B N B N B N B N B N B N B N B N B N B N B N B N B N B N B N B N B N B N B N B N B N B N B N B N B N B N B N B N B N B N B N B N Ca Ca Ca Ca Ca Ca Ca Ca Ca Ca Ca Ca", "substrate_atoms": 84, "positions_from_the_learned_potential_A": [[-3.74, -0.72, 6.64], [-2.49, -1.44, 6.64], [-2.51, -1.45, 9.96], [-3.76, -0.73, 9.96], [-3.75, -0.72, 13.33], [-2.5, -1.44, 13.33], [-2.5, -1.44, 16.57], [-3.75, -0.72, 16.57], [-3.75, -0.72, 19.92], [-2.5, -1.45, 19.92], [-2.51, -1.45, 23.15], [-3.76, -0.73, 23.15], [-4.99, 1.44, 6.64], [-3.74, 0.72, 6.64], [-3.76, 0.71, 9.96], [-5.01, 1.44, 9.96], [-5.0, 1.44, 13.33], [-3.75, 0.72, 13.33], [-3.75, 0.72, 16.57], [-5.0, 1.44, 16.57], [-5.0, 1.44, 19.92], [-3.75, 0.72, 19.93], [-3.76, 0.72, 23.14], [-5.01, 1.44, 23.15], [-2.49, 1.44, 6.64], [-1.23, 0.72, 6.64], [-1.26, 0.71, 9.96], [-2.51, 1.44, 9.96], [-2.5, 1.44, 13.33], [-1.25, 0.72, 13.33], [-1.25, 0.72, 16.57], [-2.5, 1.44, 16.57], [-2.5, 1.44, 19.92], [-1.25, 0.72, 19.92], [-1.26, 0.72, 23.16], [-2.51, 1.44, 23.15], [-3.74, 3.61, 6.64], [-2.49, 2.89, 6.64], [-2.51, 2.88, 9.96], [-3.76, 3.6, 9.96], [-3.75, 3.61, 13.33], [-2.5, 2.89, 13.33], [-2.5, 2.89, 16.57], [-3.75, 3.61, 16.57], [-3.75, 3.61, 19.92], [-2.5, 2.89, 19.92], [-2.51, 2.88, 23.15], [-3.76, 3.61, 23.16], [-4.99, -2.89, 6.64], [-4.99, 2.89, 6.64], [-5.01, 2.88, 9.96], [-5.01, -2.9, 9.96], [-5.0, -2.89, 13.33], [-5.0, 2.89, 13.33], [-5.0, 2.89, 16.57], [-5.0, -2.89, 16.57], [-5.0, -2.89, 19.92], [-5.0, 2.89, 19.92], [-5.01, 2.88, 23.16], [-5.01, -2.9, 23.18], [-1.23, 3.61, 6.64], [-4.99, -1.44, 6.64], [-5.01, -1.45, 9.96], [-1.26, 3.6, 9.96], [-1.25, 3.61, 13.33], [-5.0, -1.44, 13.33], [-5.0, -1.44, 16.57], [-1.25, 3.61, 16.57], [-1.25, 3.61, 19.92], [-5.0, -1.45, 19.92], [-5.01, -1.45, 23.16], [-1.26, 3.61, 23.16], [-1.23, -0.72, 6.64], [-1.23, 5.06, 6.64], [-1.26, 5.05, 9.96], [-1.26, -0.73, 9.96], [-1.25, -0.72, 13.33], [-1.25, 5.06, 13.33], [-1.25, 5.06, 16.57], [-1.25, -0.72, 16.57], [-1.25, -0.72, 19.92], [-1.25, 5.06, 19.92], [-1.26, 5.05, 23.15], [-1.26, -0.73, 23.16], [-2.53, 4.34, 36.56], [-5.86, 1.45, 33.39], [-4.18, 2.9, 30.17], [-5.01, -2.89, 27.06], [-3.78, 0.73, 36.56], [-2.11, 2.17, 33.39], [-5.44, -0.71, 30.17], [-2.5, 4.34, 27.01], [-5.03, -2.88, 36.56], [-3.36, -1.44, 33.39], [-1.68, 0.0, 30.17], [-3.75, 0.72, 27.08]], "relaxed_positions_A": [[-3.74, -0.72, 6.64], [-2.49, -1.44, 6.64], [-2.51, -1.45, 9.96], [-3.76, -0.73, 9.96], [-3.75, -0.72, 13.33], [-2.5, -1.44, 13.33], [-2.5, -1.44, 16.57], [-3.75, -0.72, 16.57], [-3.76, -0.73, 19.86], [-2.51, -1.45, 19.85], [-2.52, -1.45, 23.14], [-3.77, -0.73, 23.13], [-4.99, 1.44, 6.64], [-3.74, 0.72, 6.64], [-3.76, 0.71, 9.96], [-5.01, 1.44, 9.96], [-5.0, 1.44, 13.33], [-3.75, 0.72, 13.33], [-3.75, 0.72, 16.57], [-5.0, 1.44, 16.57], [-5.01, 1.44, 19.86], [-3.76, 0.72, 19.85], [-3.77, 0.72, 23.13], [-5.02, 1.44, 23.13], [-2.49, 1.44, 6.64], [-1.23, 0.72, 6.64], [-1.26, 0.71, 9.96], [-2.51, 1.44, 9.96], [-2.5, 1.44, 13.33], [-1.25, 0.72, 13.33], [-1.25, 0.72, 16.57], [-2.5, 1.44, 16.57], [-2.51, 1.44, 19.86], [-1.26, 0.72, 19.86], [-1.27, 0.72, 23.15], [-2.52, 1.44, 23.13], [-3.74, 3.61, 6.64], [-2.49, 2.89, 6.64], [-2.51, 2.88, 9.96], [-3.76, 3.6, 9.96], [-3.75, 3.61, 13.33], [-2.5, 2.89, 13.33], [-2.5, 2.89, 16.57], [-3.75, 3.61, 16.57], [-3.76, 3.61, 19.86], [-2.51, 2.89, 19.85], [-2.52, 2.88, 23.14], [-3.77, 3.61, 23.14], [-4.99, -2.89, 6.64], [-4.99, 2.89, 6.64], [-5.01, 2.88, 9.96], [-5.01, -2.9, 9.96], [-5.0, -2.89, 13.33], [-5.0, 2.89, 13.33], [-5.0, 2.89, 16.57], [-5.0, -2.89, 16.57], [-5.01, -2.89, 19.86], [-5.01, 2.89, 19.86], [-5.02, 2.88, 23.15], [-5.02, -2.9, 23.17], [-1.23, 3.61, 6.64], [-4.99, -1.44, 6.64], [-5.01, -1.45, 9.96], [-1.26, 3.6, 9.96], [-1.25, 3.61, 13.33], [-5.0, -1.44, 13.33], [-5.0, -1.44, 16.57], [-1.25, 3.61, 16.57], [-1.26, 3.61, 19.86], [-5.01, -1.45, 19.86], [-5.02, -1.45, 23.15], [-1.26, 3.61, 23.14], [-1.23, -0.72, 6.64], [-1.23, 5.06, 6.64], [-1.26, 5.05, 9.96], [-1.26, -0.73, 9.96], [-1.25, -0.72, 13.33], [-1.25, 5.06, 13.33], [-1.25, 5.06, 16.57], [-1.25, -0.72, 16.57], [-1.26, -0.73, 19.86], [-1.26, 5.05, 19.85], [-1.26, 5.05, 23.14], [-1.26, -0.73, 23.14], [-2.49, 4.34, 36.65], [-5.83, 1.44, 33.48], [-4.18, 2.89, 30.25], [-5.01, -2.89, 27.06], [-3.74, 0.72, 36.65], [-2.07, 2.16, 33.48], [-5.43, -0.72, 30.25], [-2.51, 4.34, 27.09], [-5.0, -2.89, 36.65], [-3.32, -1.45, 33.48], [-1.67, 0.0, 30.25], [-3.76, 0.73, 27.09]], "largest_force_eV_per_A": 0.017}, "run_times": ["structure search with the learned potential PET-MAD and D3 (96 atoms): 525 s on 16 vCPUs (AMD EPYC).", "r²SCAN+rVV10 potentials and edges of a bulk crystal in our DFT code (4 atoms): 3 s on 16 vCPUs (AMD EPYC).", "HSE06 band edges of a bulk crystal in our DFT code (4 atoms): 4 s on 16 vCPUs (AMD EPYC).", "r²SCAN+rVV10 relaxation of a slab in our DFT code, 2 runs (12 to 96 atoms): 27 to 1,568 s each on 16 vCPUs (Intel Xeon).", "r²SCAN+rVV10 single point of a slab in our DFT code, 2 runs (12 to 96 atoms): 35 to 372 s each on 16 vCPUs (Intel Xeon).", "r²SCAN+rVV10 relaxation of a slab in our DFT code (84 atoms): 48 s on 16 vCPUs (Intel Xeon).", "r²SCAN+rVV10 single point of a slab in our DFT code (84 atoms): 80 s on 16 vCPUs (Intel Xeon)."]}